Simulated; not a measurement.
{"property": "local vibrational modes of a defect", "host": "silicon", "formula": "Si", "defect": "C on a site of Si paired with Te on a site of Si", "symbol": "C_Si–Te_Si", "charge": "0", "space_group_of_the_host": "Fd-3m", "series": ["Local modes of C on a site of Si paired with another defect, in silicon", "Local modes of C_Si–Te_Si in silicon, by charge", "Local modes of C_Si–Te_Si(0) across hosts"], "method": "Every value is calculated by DFT, and not measured, in the plane-wave PAW program VASP 6.6.1, and is in the meta-GGA r²SCAN unless it's under another method's name. The cell has 216 sites, on the lattice of r²SCAN in our DFT code, with one mean-value k-point, a cutoff of 500 eV and the PAW files C_GW_new, Si and Te_GW. Each run began with a rough one in PBEsol. The form and spin that it starts from were the lowest at this charge in HSE06, in a search of many sites, shapes and spins in our DFT code, on an earlier build, in which this charge is stable for some Fermi levels. That leaves out states whose carrier spreads into the host's bands. Such a search misses a lower form in about 4% of cases. r²SCAN relaxed that start, and moved the light atom (C#1) by ±0.02 Å along three axes. The other force constants began as the perfect supercell's in r²SCAN, with guessed springs for new bonds. Those that a local mode needs were then calculated, by further moves along it, until at least 95% of it lay along calculated moves. That analysis is by our own code. To compare methods, r²SCAN, the screened hybrid HSE06 and the GGAs PBEsol and RPBE were each set to relax the defect in a cell of 64 sites with one k-point, and to move it there along the highest of those modes, up to three (only the highest of a degenerate set), allowing for a small change in their shape. All keep that one lattice. Each method's own would change its values. There is no dispersion term, spin–orbit coupling, temperature or zero-point expansion of the lattice.", "lab_check": "For modes of heavier atoms, r²SCAN passed a check against 45 measured lines in semiconductors, with none in an oxide. It found no mode for one. Its harmonic values of the rest were 2.0% off on average and 9% at worst, and its changes between defects in one host were 8% off, with the right sign in 269 of the 270 that were over 3%. HSE06 was about 2% off, and PBEsol and RPBE 3 to 4% too low. Over both H and heavier atoms, 45 isotope shifts were 4.6% off. Most of the measured lines were read in abstracts, reviews and tables, and no mode in a gap of the host's bands was among them.", "known_error": "In four defects in silicon, a 2×2×2 k-mesh changed the local modes in this cell by at most 1.3%. But it changed the two of H beside Pt by 6% and 25%, and H beside Ag didn't converge on it, so a defect with a deep level and a soft bond can be much further off. Harder PAW files at 950 eV changed 115 defects' modes by 0.5% on average and 7% at most. Moving every atom changed three defects' by at most 0.2%. A mode near a band's edge can count as local in one cell and not in another, and one can be missed if it's weakly localised, above all in a gap, or if it lies mostly on a displaced neighbour. Under 1,000 cm⁻¹ HSE06's values, which come from its forces, are now and then rough. ", "definitions": "A local mode here lies outside the perfect crystal's phonon bands (over 1% above their top, or in a gap and 2.5% clear of them), and has at least 30% of its kinetic energy on the light atoms and their neighbours. The defect's other atoms may have modes of their own, which are given apart, and only where they were calculated and lie over 2% above the bands. The point group is that of the atoms within about 3 Å of the defect, to 0.05 Å. Modes that it makes degenerate are given as one, at their mean, since the cell's shape and its k-points can split them, and can lower the point group too. Wavenumbers are harmonic unless they're called anharmonic, and are for each element's commonest isotope. Whether a mode shows in infrared absorption or Raman scattering isn't calculated. A light atom's force constants and own wavenumbers are with every other atom held, along its three principal axes, and aren't lines of a spectrum. Its quartiles are those of the wavenumbers among which its kinetic energy along that axis is shared once all atoms move. Inside the host's bands these are rough, since they rest mostly on the perfect crystal's force constants, and are no sharp lines. A small v is a vacancy.", "structure_in_r²SCAN": {"shape": "One C lies 0.74 Å from a 4-fold site of Si, with 3 Si at 1.87 to 1.88 Å. One Te lies on a 4-fold site of Si, with 3 Si at 2.58 to 2.59 Å and 1 C at 3.06 Å. Those two atoms are 3.06 Å apart.", "point_group": "C3v", "atoms_Å": {"C#1": "0.000 0.000 0.000", "Si#2": "-0.831 -1.446 -0.843", "Si#3": "-0.829 0.843 1.446", "Si#4": "1.457 0.839 -0.837", "Te#5": "1.789 -1.754 1.755"}, "largest_force_left_eV/Å": 0.006}, "electrons_in_r²SCAN": {"net_spin_μB": 0, "least_gap_within_one_spin_at_the_k_point_eV": 0.71, "energies_of_other_net_spins_above_it_unrelaxed_with_64_sites_and_one_k_point_eV": {"2 μB": 0.69}}, "top_of_the_host's_phonon_bands_in_r²SCAN": "519 cm⁻¹, from the force constants of a perfect cell of 216 sites.", "local_modes": [{"r²SCAN_wavenumber_cm⁻¹": 775, "degeneracy": 2, "split_in_this_cell_into_cm⁻¹": [784, 766], "lies": "49% above the host's phonon bands", "shares_of_its_kinetic_energy": {"C#1": 0.81, "Si#2": 0.07, "Si#3": 0.07, "Si#4": 0.06}, "isotopes_in_r²SCAN": [{"change": "¹³C in place of ¹²C at C#1", "wavenumber_cm⁻¹": 751, "shift_cm⁻¹": -24.5}], "by_method_with_64_sites_and_one_k_point_cm⁻¹": {"r²SCAN": 796, "HSE06": 814, "PBEsol": 789, "RPBE": 786}, "methods'_range_as_%_of_their_mean": 3.6}], "light_atoms_in_r²SCAN": [{"atom": "C#1", "neighbours_Å": {"Si#3": 1.868, "Si#2": 1.868, "Si#4": 1.878}, "principal_axes": [{"axis": "0.00 0.71 0.71", "force_constant_eV/Å²": 22.5, "own_wavenumber_cm⁻¹": 714, "quartiles_cm⁻¹": [780, 780, 780]}, {"axis": "0.82 0.40 -0.40", "force_constant_eV/Å²": 21.5, "own_wavenumber_cm⁻¹": 698, "quartiles_cm⁻¹": [770, 770, 770]}, {"axis": "-0.57 0.58 -0.58", "force_constant_eV/Å²": 4.71, "own_wavenumber_cm⁻¹": 327, "quartiles_cm⁻¹": [280, 320, 350]}]}], "bonds_by_method_with_64_sites_and_one_k_point_Å": {"mean from C#1 to Si#3, Si#2 and Si#4": {"r²SCAN": 1.88, "HSE06": 1.875, "PBEsol": 1.887, "RPBE": 1.891}}, "host_crystal": {"primitive_cell_Å": ["0.0000 2.7221 -2.7221", "-2.7221 -2.7221 0.0000", "0.0000 2.7221 2.7221"], "supercell_matrices": {"216 sites": [[-3, -6, -3], [-3, 0, 3], [-3, 0, -3]], "64 sites": [[-2, -4, -2], [-2, 0, 2], [-2, 0, -2]]}}, "run_times": ["r²SCAN relaxation, force constants and local modes, in VASP, in the main cell (216 atoms): 4,471 s on 32 vCPUs (Intel Xeon).", "r²SCAN relaxation and displacements, in VASP, in the small cell (64 atoms): 209 s on 16 vCPUs (AMD EPYC).", "HSE06 relaxation and displacements, in VASP, in the small cell (64 atoms): 292 s on 16 vCPUs (AMD EPYC).", "PBEsol relaxation and displacements, in VASP, in the small cell (64 atoms): 79 s on 16 vCPUs (Intel Xeon).", "RPBE relaxation and displacements, in VASP, in the small cell (64 atoms): 100 s on 16 vCPUs (Intel Xeon).", "r²SCAN single point at another spin, in VASP, in the small cell (64 atoms): 63 s on 16 vCPUs (AMD EPYC)."]}